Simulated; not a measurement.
{"material": "R-3m Ba₂PCl(10-14) on F-43m InAs(110)", "family": "junctions of semiconductors and insulators", "design": {"substrate": "InAs", "film": "Ba2PCl", "fit": 1}, "method": "One abrupt interface between two stoichiometric slabs in vacuum, at 0 K, with the film strained to the substrate. Indices are on the axes of each space group's standard setting. Each crystal was relaxed beforehand in r²SCAN+rVV10 in VASP. The learned potential PET-MAD ranked its faces and endings, and with D3 chose the arrangement, and but for magnetic metals and some other magnets set the film's thinning and inner displacements and each slab's far face, which DFT holds as they are. r²SCAN+rVV10 in our DFT code (PAW, 480 eV, dipole correction) relaxed up to 6 Å on each side of the interface, and the same atoms of each slab alone, for up to three pairs of endings. The values are those of the pair with the highest work of separation less the cost of its two cuts, which is the potential's less what the bare slabs gain in DFT. Band edges are those of the unstrained bulk crystals in HSE06, plus any spin–orbit shift from r²SCAN in VASP, lined up by the atoms' potentials in each slab's middle, and followed to the interface along any field there.", "check_against_measurements": {"summary": "The valence offsets were compared with published measurements on 103 pairs, whatever face was measured, and the conduction offsets on 40, many of them derived from measured gaps. They were 0.91 and 0.93 eV off (root mean square). Half of the valence offsets were within 0.38 eV, but 19 missed by over 1 eV, and the worst by 3.9 eV. Sorted afterwards, those with a face that is said to be made neutral by a partly filled plane, or with a warning of a field, did no better than predicting no change, and those with a gap of over 6 eV were about 1.2 eV off. The work and the dipole are unchecked. About a fifth of the library was added after this comparison: most of its magnets, ordered alloys and semimetals, every crystal of over 24 atoms, and those with Pr, Nd or a noble gas.", "properties": {"valence offset": {"bar": "missed, with a mean error in a change of 0.92 eV, against a bar of 0.35 and 1.76 for predicting no change", "least_change_taken_as_resolved": "0.95 eV"}, "conduction offset": {"bar": "missed, with a mean error in a change of 0.70 eV, against a bar of 0.35 and 1.42 for predicting no change", "least_change_taken_as_resolved": "0.95 eV"}}}, "known_limit": "Our DFT code often warns that a k-mesh, which is shifted off Γ, lacks the crystal's symmetry. For 107 bulk crystals with that warning, the HSE06 gaps were within 0.1 eV of VASP's. Its effect on the slabs is untested.", "warnings": ["Nothing tests how far the two crystals would react in time, or whether this interface could be grown. Other faces, endings or oxygen contents can give very different values."], "caution": "Some of these results are doubtful; see the notes after them.", "substrate": {"formula": "InAs", "space_group": "F-43m", "lattice_lengths_A": [6.088, 6.088, 6.088], "face": "(110)", "cells_in_the_ending": 1, "outer_planes_before_relaxing": "InAs, InAs at 2.2 Å", "on_the_relaxed_bare_face": "each element's outermost atom lies at a depth of 0.0 Å for As and 0.7 Å for In", "hse06_gap_eV": 0.29, "r2scan_rvv10_gap_without_spin_orbit_coupling_eV": 0.12, "spin_orbit_coupling_included": true, "bare_ionisation_energy_eV": 5.13, "bare_electron_affinity_eV": 4.84}, "film": {"formula": "Ba2PCl", "space_group": "R-3m", "lattice_lengths_A": [4.645, 4.645, 22.327], "face": "(10-14)", "cells_in_the_ending": 1, "outer_planes_before_relaxing": "Ba₂PCl, Ba₂PCl at 3.4 Å", "on_the_relaxed_bare_face": "each element's outermost atom lies at a depth of 0.0 Å for Ba, 0.1 Å for Cl and 0.1 Å for P", "note": "The lattice lengths are the unstrained crystal's, and the bare levels the strained film's.", "hse06_gap_eV": 1.82, "r2scan_rvv10_gap_without_spin_orbit_coupling_eV": 1.33, "spin_orbit_coupling_included": true, "bare_ionisation_energy_eV": 3.73, "bare_electron_affinity_eV": 1.91}, "fit": "3 cells of Ba₂PCl(10-14) on 5 of InAs(110), with [3-2-1-1] along [1-11], in 131.0 Å² and 194 atoms; the film is strained by +3.9% and −1.4% in the plane and −0.1% along its normal", "values": {"valence_offset_eV": -0.6, "conduction_offset_eV": 0.92, "work_of_separation_J_per_m2": 0.65, "shortest_distance_across_A": 2.61, "interface_dipole_eV": -2.0, "alignment": "straddling (type I), with the lower conduction edge in InAs and the higher valence edge in InAs"}, "standard_errors": {}, "definitions": {"valence_offset_eV": "The film's valence edge less the substrate's.", "conduction_offset_eV": "The film's conduction edge less the substrate's.", "work_of_separation_J_per_m2": "The energy to part the interface into two relaxed slabs, with the film still strained.", "shortest_distance_across_A": "The shortest distance between an atom of the substrate and one of the film.", "interface_dipole_eV": "How far joining raises the film's levels against the substrate's, from where a common vacuum level puts them."}, "search": ["the learned potential PET-MAD, with D3's dispersion, relaxed 32 placings, and has a work of separation of 0.67 J/m² for this one", "InAs ends, before relaxing and in one cell of its face, in InAs, InAs at 2.2 Å", "Ba₂PCl ends, before relaxing and in one cell of its face, in Ba₂PCl, Ba₂PCl at 3.4 Å"], "other_endings": [], "bonding": "shortest distance across 2.61 Å (P–In, the film's atom first); contacts within 1.17 times their covalent radii and 0.7 Å of both atoms' shortest: P–In 2.3 per nm² at 2.61–2.73 Å, Ba–As 5.3 per nm² at 3.07–3.88 Å, Ba–In 1.5 per nm² at 3.78–3.96 Å", "structure": {"cell_A": [[-8.609, 6.088, 0.0], [-4.305, -12.175, 0.0], [0.0, 0.0, 57.6]], "symbols": "In As In As In As In As In As In As In As In As In As In As In As In As In As In As In As In As In As In As In As In As In As In As In As In As In As In As In As In As In As In As In As In As In As In As In As In As In As In As In As In As In As In As In As In As In As In As In As In As In As In As In As In As In As In As In As Ba P Cl Ba Ba P Cl Ba Ba P Cl Ba Ba P Cl Ba Ba P Cl Ba Ba P Cl Ba Ba P Cl Ba Ba P Cl Ba Ba P Cl Ba Ba P Cl Ba Ba P Cl Ba Ba P Cl Ba Ba P Cl Ba Ba P Cl Ba Ba P Cl Ba Ba P Cl Ba Ba P Cl Ba Ba P Cl Ba Ba P Cl Ba Ba P Cl Ba Ba P Cl Ba", "substrate_atoms": 110, "positions_from_the_learned_potential_A": [[-8.61, -5.65, 7.46], [-6.45, -4.37, 6.73], [-6.45, -3.05, 9.04], [-8.6, -1.53, 9.17], [-8.61, -6.07, 11.32], [-6.45, -4.53, 11.26], [-6.46, -3.04, 13.43], [-8.61, -1.52, 13.43], [-4.3, -0.0, 15.59], [-6.46, -4.57, 15.59], [-6.46, -3.04, 17.74], [-4.3, -1.52, 17.74], [-8.61, -6.09, 19.89], [-6.46, -4.57, 19.89], [-6.46, -3.04, 22.04], [-8.61, -1.52, 22.04], [-8.6, -6.02, 24.15], [-6.45, -4.55, 24.22], [-6.68, -3.12, 26.43], [-8.65, -1.38, 26.73], [-8.46, -6.39, 28.7], [-6.55, -4.52, 28.64], [-8.61, 0.43, 7.46], [-6.45, 1.72, 6.73], [-6.45, 3.03, 9.04], [-8.6, 4.55, 9.17], [-8.61, 0.02, 11.32], [-6.45, 1.55, 11.26], [-6.46, 3.04, 13.43], [-8.61, 4.57, 13.43], [-8.61, -6.09, 15.59], [-6.46, 1.52, 15.59], [-6.46, 3.04, 17.74], [-8.61, -7.61, 17.74], [-8.61, 0.0, 19.89], [-6.46, 1.52, 19.89], [-6.46, 3.04, 22.04], [-8.61, 4.57, 22.04], [-8.64, -0.15, 24.33], [-6.52, 1.46, 24.12], [-6.34, 3.11, 26.12], [-8.6, 4.48, 26.11], [-8.54, 0.84, 28.69], [-6.19, 1.9, 28.42], [-4.3, -5.65, 7.46], [-2.15, -4.37, 6.73], [-2.14, -3.05, 9.04], [-4.3, -1.53, 9.17], [-4.3, -6.07, 11.32], [-2.15, -4.53, 11.26], [-2.15, -3.04, 13.43], [-4.3, -1.52, 13.43], [-0.0, -0.0, 15.59], [-2.15, -4.57, 15.59], [-2.15, -3.04, 17.74], [-8.61, 4.57, 17.74], [-4.3, -6.09, 19.89], [-2.15, -4.57, 19.89], [-2.15, -3.04, 22.04], [-4.3, -1.52, 22.04], [-4.33, -6.17, 24.29], [-2.16, -4.7, 24.08], [-2.19, -3.05, 26.05], [-4.44, -1.68, 26.07], [-4.22, -5.9, 28.7], [-2.26, -4.13, 28.35], [-4.3, 0.43, 7.46], [-6.45, -10.45, 6.73], [-6.45, -9.14, 9.04], [-8.6, -7.62, 9.17], [-4.3, 0.02, 11.32], [-6.45, -10.62, 11.26], [-6.46, -9.13, 13.43], [-8.61, -7.61, 13.43], [-4.3, -6.09, 15.59], [-2.15, 1.52, 15.59], [-6.46, -9.13, 17.74], [-4.3, -7.61, 17.74], [-4.3, 0.0, 19.89], [-2.15, 1.52, 19.89], [-6.46, -9.13, 22.04], [-8.61, -7.61, 22.04], [-4.32, 0.07, 24.07], [-6.45, -10.61, 24.23], [-6.42, -9.03, 26.38], [-8.56, -7.52, 26.32], [-4.31, 0.35, 27.56], [-2.23, 1.53, 28.54], [-4.3, -11.74, 7.46], [-10.76, -4.37, 6.73], [-10.75, -3.05, 9.04], [-4.3, -7.62, 9.17], [-4.3, -12.15, 11.32], [-10.76, -4.53, 11.26], [-10.76, -3.04, 13.43], [-4.3, -7.61, 13.43], [-8.61, -0.0, 15.59], [-10.76, -4.57, 15.59], [-10.76, -3.04, 17.74], [-8.61, -1.52, 17.74], [0.0, 0.0, 19.89], [-10.76, -4.57, 19.89], [-10.76, -3.04, 22.04], [-4.3, -7.61, 22.04], [-12.87, -5.99, 24.09], [-10.73, -4.46, 24.28], [-10.7, -3.1, 26.6], [-4.24, -7.59, 26.58], [-4.38, -11.85, 27.77], [-10.82, -4.74, 28.79], [-2.97, -3.17, 50.87], [-1.66, -0.37, 50.78], [-8.14, -8.39, 50.79], [-4.76, 0.56, 50.73], [-1.8, -0.18, 47.69], [-4.89, 0.71, 47.61], [-2.74, -3.35, 47.64], [-7.98, 1.6, 47.51], [-5.01, 0.87, 44.44], [-8.11, -8.38, 44.35], [-1.65, -0.27, 44.35], [-2.6, -3.43, 44.25], [-8.27, -8.21, 41.19], [-2.75, -3.26, 41.09], [-4.91, 0.8, 41.09], [-5.85, -2.36, 40.99], [-2.91, -3.09, 37.93], [-1.71, -0.16, 37.83], [-8.16, -8.28, 37.83], [-4.81, 0.73, 37.73], [-1.81, -0.04, 34.67], [-4.87, 0.93, 34.49], [-2.68, -3.3, 34.64], [-7.97, 1.63, 34.37], [-4.84, 0.89, 31.26], [-8.11, 1.34, 31.3], [-1.24, -0.55, 31.62], [-2.46, -3.53, 31.37], [-7.27, -5.2, 50.87], [-5.96, -2.4, 50.78], [-8.14, 1.76, 50.79], [-9.06, -1.47, 50.73], [-6.11, -2.21, 47.69], [-9.19, -1.32, 47.61], [-7.05, -5.38, 47.64], [-3.67, -6.52, 47.51], [-9.32, -1.16, 44.44], [-8.11, 1.76, 44.35], [-5.96, -2.3, 44.35], [-6.9, -5.46, 44.25], [-8.27, 1.93, 41.19], [-7.06, -5.29, 41.09], [-9.21, -1.23, 41.09], [-10.16, -4.39, 40.99], [-7.22, -5.12, 37.93], [-6.01, -2.19, 37.83], [-8.16, 1.87, 37.83], [-9.11, -1.3, 37.73], [-6.08, -2.03, 34.7], [-9.21, -1.27, 34.56], [-6.74, -5.29, 34.76], [-3.63, -6.49, 34.39], [-9.25, -1.61, 31.38], [-3.69, -6.51, 31.2], [-5.46, -2.24, 31.66], [-6.63, -5.32, 31.6], [-7.27, 4.95, 50.87], [-10.27, -4.42, 50.78], [-3.84, -6.36, 50.79], [-4.76, -9.58, 50.73], [-10.41, -4.23, 47.69], [-4.89, -9.44, 47.61], [-7.05, 4.77, 47.64], [-7.98, -8.55, 47.51], [-5.01, -9.28, 44.44], [-3.8, -6.35, 44.35], [-10.26, -4.32, 44.35], [-6.9, 4.69, 44.25], [-3.96, -6.18, 41.19], [-7.06, 4.86, 41.09], [-4.91, -9.35, 41.09], [-1.55, -0.33, 40.99], [-7.22, 5.03, 37.93], [-10.31, -4.22, 37.83], [-3.86, -6.25, 37.83], [-4.81, -9.41, 37.73], [-10.59, -4.15, 34.75], [-5.02, -9.27, 34.45], [-7.05, 4.79, 34.6], [-8.06, -8.34, 34.23], [-4.96, -9.38, 31.12], [-8.14, -7.98, 30.92], [-9.66, -4.64, 31.99], [-6.94, 4.45, 30.67]], "relaxed_positions_A": [[-8.61, -5.65, 7.46], [-6.45, -4.37, 6.73], [-6.45, -3.05, 9.04], [-8.6, -1.53, 9.17], [-8.61, -6.07, 11.32], [-6.45, -4.53, 11.26], [-6.46, -3.04, 13.43], [-8.61, -1.52, 13.43], [-4.3, 0.0, 15.59], [-6.46, -4.57, 15.59], [-6.46, -3.04, 17.74], [-4.3, -1.52, 17.74], [-8.61, -6.09, 19.89], [-6.46, -4.57, 19.89], [-6.46, -3.04, 22.04], [-8.61, -1.52, 22.04], [-8.6, -6.01, 24.15], [-6.43, -4.55, 24.21], [-6.69, -3.13, 26.44], [-8.65, -1.37, 26.76], [-8.46, -6.41, 28.73], [-6.56, -4.51, 28.64], [-8.61, 0.43, 7.46], [-6.45, 1.72, 6.73], [-6.45, 3.03, 9.04], [-8.6, 4.55, 9.17], [-8.61, 0.02, 11.32], [-6.45, 1.55, 11.26], [-6.46, 3.04, 13.43], [-8.61, 4.57, 13.43], [-8.61, -6.09, 15.59], [-6.46, 1.52, 15.59], [-6.46, 3.04, 17.74], [-8.61, -7.61, 17.74], [-8.61, 0.0, 19.89], [-6.46, 1.52, 19.89], [-6.46, 3.04, 22.04], [-8.61, 4.57, 22.04], [-8.64, -0.16, 24.36], [-6.53, 1.46, 24.12], [-6.32, 3.11, 26.12], [-8.59, 4.47, 26.12], [-8.54, 0.93, 28.75], [-6.18, 1.94, 28.44], [-4.3, -5.65, 7.46], [-2.15, -4.37, 6.73], [-2.14, -3.05, 9.04], [-4.3, -1.53, 9.17], [-4.3, -6.07, 11.32], [-2.15, -4.53, 11.26], [-2.15, -3.04, 13.43], [-4.3, -1.52, 13.43], [0.0, 0.0, 15.59], [-2.15, -4.57, 15.59], [-2.15, -3.04, 17.74], [-8.61, 4.57, 17.74], [-4.3, -6.09, 19.89], [-2.15, -4.57, 19.89], [-2.15, -3.04, 22.04], [-4.3, -1.52, 22.04], [-4.33, -6.17, 24.3], [-2.15, -4.69, 24.07], [-2.2, -3.04, 26.05], [-4.45, -1.67, 26.08], [-4.23, -5.89, 28.73], [-2.28, -4.13, 28.34], [-4.3, 0.43, 7.46], [-6.45, -10.45, 6.73], [-6.45, -9.14, 9.04], [-8.6, -7.62, 9.17], [-4.3, 0.02, 11.32], [-6.45, -10.62, 11.26], [-6.46, -9.13, 13.43], [-8.61, -7.61, 13.43], [-4.3, -6.09, 15.59], [-2.15, 1.52, 15.59], [-6.46, -9.13, 17.74], [-4.3, -7.61, 17.74], [-4.3, 0.0, 19.89], [-2.15, 1.52, 19.89], [-6.46, -9.13, 22.04], [-8.61, -7.61, 22.04], [-4.32, 0.07, 24.09], [-6.45, -10.61, 24.22], [-6.42, -9.04, 26.38], [-8.55, -7.51, 26.31], [-4.3, 0.36, 27.59], [-2.21, 1.54, 28.53], [-4.3, -11.74, 7.46], [-10.76, -4.37, 6.73], [-10.75, -3.05, 9.04], [-4.3, -7.62, 9.17], [-4.3, -12.15, 11.32], [-10.76, -4.53, 11.26], [-10.76, -3.04, 13.43], [-4.3, -7.61, 13.43], [-8.61, 0.0, 15.59], [-10.76, -4.57, 15.59], [-10.76, -3.04, 17.74], [-8.61, -1.52, 17.74], [0.0, 0.0, 19.89], [-10.76, -4.57, 19.89], [-10.76, -3.04, 22.04], [-4.3, -7.61, 22.04], [-12.86, -5.99, 24.1], [-10.73, -4.46, 24.28], [-10.7, -3.1, 26.61], [-4.23, -7.58, 26.59], [-4.35, -11.86, 27.8], [-10.8, -4.73, 28.8], [-2.95, -3.22, 50.86], [-1.65, -0.42, 50.78], [-8.13, -8.44, 50.79], [-4.75, 0.51, 50.72], [-1.79, -0.23, 47.68], [-4.87, 0.66, 47.61], [-2.73, -3.4, 47.64], [-7.96, 1.55, 47.51], [-5.0, 0.81, 44.44], [-8.1, -8.43, 44.34], [-1.64, -0.32, 44.34], [-2.59, -3.48, 44.24], [-8.26, -8.27, 41.18], [-2.74, -3.31, 41.08], [-4.9, 0.75, 41.08], [-5.84, -2.41, 40.98], [-2.9, -3.14, 37.92], [-1.69, -0.21, 37.82], [-8.15, -8.33, 37.82], [-4.79, 0.68, 37.72], [-1.81, -0.07, 34.68], [-4.87, 0.92, 34.49], [-2.68, -3.32, 34.62], [-7.98, 1.62, 34.41], [-4.85, 0.87, 31.3], [-8.12, 1.37, 31.33], [-1.3, -0.53, 31.6], [-2.47, -3.51, 31.36], [-7.26, -5.25, 50.86], [-5.95, -2.45, 50.78], [-8.13, 1.71, 50.79], [-9.05, -1.52, 50.72], [-6.1, -2.26, 47.68], [-9.18, -1.37, 47.61], [-7.03, -5.43, 47.64], [-3.66, -6.57, 47.51], [-9.31, -1.21, 44.44], [-8.1, 1.71, 44.34], [-5.95, -2.35, 44.34], [-6.89, -5.51, 44.24], [-8.26, 1.88, 41.18], [-7.05, -5.34, 41.08], [-9.2, -1.28, 41.08], [-10.15, -4.44, 40.98], [-7.21, -5.17, 37.92], [-6.0, -2.24, 37.82], [-8.15, 1.81, 37.82], [-9.1, -1.35, 37.72], [-6.09, -2.07, 34.71], [-9.21, -1.3, 34.55], [-6.76, -5.3, 34.75], [-3.63, -6.5, 34.43], [-9.27, -1.59, 31.36], [-3.71, -6.51, 31.21], [-5.44, -2.26, 31.66], [-6.65, -5.32, 31.6], [-7.26, 4.89, 50.86], [-10.26, -4.48, 50.78], [-3.83, -6.41, 50.79], [-4.75, -9.64, 50.72], [-10.4, -4.29, 47.68], [-4.87, -9.49, 47.61], [-7.03, 4.72, 47.64], [-7.96, -8.6, 47.51], [-5.0, -9.33, 44.44], [-3.79, -6.4, 44.34], [-10.25, -4.38, 44.34], [-6.89, 4.64, 44.24], [-3.95, -6.24, 41.18], [-7.05, 4.81, 41.08], [-4.9, -9.4, 41.08], [-1.54, -0.38, 40.98], [-7.21, 4.98, 37.92], [-10.3, -4.27, 37.82], [-3.85, -6.3, 37.82], [-4.79, -9.46, 37.72], [-10.56, -4.18, 34.76], [-5.01, -9.3, 34.45], [-7.06, 4.77, 34.5], [-8.05, -8.35, 34.31], [-4.97, -9.38, 31.15], [-8.12, -8.0, 30.92], [-9.7, -4.67, 31.97], [-6.9, 4.51, 30.8]], "largest_force_eV_per_A": 0.073}, "notes_on_the_results": {"warnings": ["r²SCAN all but closes InAs's gap, so its edges are less sure."]}, "run_times": ["structure search with the learned potential PET-MAD and D3 (194 atoms): 261 s on 16 vCPUs (AMD EPYC).", "r²SCAN+rVV10 potentials and edges of a bulk crystal in our DFT code, 2 runs (2 to 4 atoms): 4 to 6 s each on 16 vCPUs (AMD EPYC).", "HSE06 band edges of a bulk crystal in our DFT code, 2 runs (2 to 4 atoms): 6 to 13 s each on 16 vCPUs (AMD EPYC, Intel Xeon).", "r²SCAN+rVV10 relaxation of a slab in our DFT code, 3 runs (84 to 194 atoms): 110 to 936 s each on 16 vCPUs (AMD EPYC, Intel Xeon).", "r²SCAN+rVV10 single point of a slab in our DFT code, 3 runs (84 to 194 atoms): 48 to 290 s each on 16 vCPUs (AMD EPYC, Intel Xeon)."]}